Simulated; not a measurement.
{"film": "amorphous In–Ga–Zn oxide (In:Ga:Zn = 3:2:1)", "defect": "an added N₂ molecule", "series": "N₂ molecules in amorphous In–Ga–Zn oxide (In:Ga:Zn = 3:2:1), from site to site", "method": "Plane-wave PAW DFT in our DFT code, at the one k-point (¼, ¼, ¼) and at the film's own fixed lattice. r²SCAN found the structures, with the middle of a smooth cutoff at 330 eV in the searches and then at 540 eV. HSE06, DD-PBE0 and HISS are single points at those structures, at 510 eV. DD-PBE0 has 1/ε∞ = 0.267 of exact exchange, by the film's calculated ε∞, and HISS is a double range-separated hybrid. An even number of electrons was relaxed without spin, and then tested for a lower magnetic state in r²SCAN, but not in the hybrids. \"HSE06, relaxed\" is no single point, but has each structure converged again in HSE06. At each charge DFT relaxed starting structures about the site. Where a first round of those gave a form of the wanted sort, with an even number of electrons, a learned potential proposed more. The lowest form of that sort was taken, which needn't be the lowest in the cell. Where hops were searched, it then settled, step by step, into any lower minimum that it reaches with its charge kept, either over less than 0.2 eV or, if that minimum is no hop away, by a way no higher than its lowest hop. The film wasn't annealed about it. Only whole, neutral N₂ was searched. The first starts lay within about 3.5 Å of the chosen O, and were followed wherever they relaxed to. No dispersion correction was added, which would lower a molecule's energy in the film. Its turning and rattling are treated as harmonic vibrations, which is crude in a wide void. A formation energy counts from the free molecule at rest. The edges are from a 2×2×2 mesh through Γ. Electrons that spread over more than a quarter of the atoms are the band's, and give no value. Atoms' charges and spins, lengths and harmonic wavenumbers are r²SCAN's, the last with all but the defect's own atoms held. A free energy adds the ideal gases, those atoms' modes and an O₂'s spin states, less the chosen O's three modes for each O of the film that those atoms include or replace, and no other change in the film's vibrations or edges. To see whether the glass itself had relaxed, each of r²SCAN's forms was undone and relaxed, which can miss a gain. A form one hop away wasn't, and may include one. It's the end of a hop that was recorded, and others may end lower. In, Ga and Zn count as bonded to O, F or N within 2.65, 2.35 and 2.5 Å, and to Cl within 0.35 more. Two anions are bonded within 2.1 Å, or 2.3 with Cl. A metal's count of O leaves out an added O₂. Its bond to O is broken or made if it passes that length by 0.15 Å on both sides. Coordinates are in Å from the middle of the defect's anions, or from the O that has most of a lone hole, as are a form's distances to the chosen site and to other forms. The film's change leaves out any atom that is added or taken out, with its bonds.", "film's_making": "The film is modelled by 8 cubic, periodic and stoichiometric cells of 174 atoms, with no surface and no hydrogen of their own. A learned potential cooled each from a melt, at 10 K/ps from 1,900 to 700 K, at no pressure. r²SCAN relaxed the cells to zero pressure, though a cube keeps a shear stress of about 1 GPa, and aged them: it put a vacancy (neutral, and +2) or a proton at each O, or a hydride beside each metal atom, relaxed, undid that and relaxed again, and kept any form that was over 0.04 eV lower with no O–O or metal–metal bond. A wider search can still find lower ones. A sputtered or ALD film isn't made so, and its structure may differ.", "known_errors": "At 30 sites of ten such defects in three compositions, r²SCAN's search was repeated with up to twice the starts and other random shakes. Of their 55 forms, 51 kept their energy within 0.05 eV. The other four differed by 0.3 to 0.5 eV (20 to 35% of r²SCAN's mean gap), two each way, so a search can miss a lower form. In cells four times as large, relaxed again in r²SCAN at the lower cutoff and with no new search, 55 formation energies moved by 0.13 eV, and 39 levels by 0.12 (root mean squares; both about 9% of that gap). Those of charged added O, of two holes and of two trapped electrons moved by up to 0.5. At the same structures, 16 r²SCAN levels differed in VASP by 0.04 eV, and 47 formation energies by 0.08 (root mean squares; 3 and 6% of that gap).", "lab_check": "No energy or level of this defect in an amorphous film was compared with a measurement, so those and their trends with composition are unchecked.", "cell": {"atoms": "In36 Ga24 Zn12 O102", "side_Å": 13.07, "film's_density_g/cm³": 6.15}, "site": "cell 7, site 144, an O that was chosen beside its cell's widest void", "cell's_gap_eV": {"r²SCAN": 1.29, "HSE06": 2.39, "DD-PBE0": 3.25, "HISS": 3.32, "HSE06, relaxed": 2.43}, "charges": [{"charge": "0", "starting_structures": "27", "it_is": "an N₂ molecule", "bonds": ["N–N at 1.099 Å"], "its_anions": [{"atom": "N", "its_metals_(and_how_many_O_each_has)": "none", "Bader_charge_e": 0.0}, {"atom": "N", "its_metals_(and_how_many_O_each_has)": "none", "Bader_charge_e": -0.11}], "from_the_chosen_site_Å": 2.13, "film's_change": {"furthest_move": "O by 0.40 Å"}, "its_own_atoms'_wavenumbers_cm⁻¹": [2334, 326, 319, 198, 137, 96], "formation_energy_eV": {"r²SCAN": 1.69, "HSE06": 2.11, "DD-PBE0": 2.08, "HISS": 2.03, "HSE06, relaxed": 2.08}, "to_add_for_a_free_energy_eV": {"against": "1 bar of N₂", "100 °C": 0.61}}], "note_on_the_runs": "A run of rough relaxations has up to four, with the time of all and the steps of the longest.", "run_times": ["rough r²SCAN relaxations of a search, in our DFT code, 8 runs (174 to 176 atoms): 138 to 1,679 s each on 4 vCPUs (AMD EPYC, Intel Xeon).", "relaxations with a learned potential, and not DFT (176 atoms): 8 s on one shared H100.", "r²SCAN relaxation and single point, in our DFT code (176 atoms): 444 s on 8 vCPUs (Intel Xeon).", "single points in HSE06, DD-PBE0, HISS, with the search for lower states, in our DFT code (176 atoms): 46 s on one H100.", "HSE06 relaxation and single point, in our DFT code (176 atoms): 24 s on one H100.", "r²SCAN force constants by finite differences, in our DFT code, 2 runs (174 to 176 atoms): 397 to 549 s each on 8 vCPUs (AMD EPYC, Intel Xeon).", "the molecule N₂ in each method, with its modes, in our DFT code (2 atoms): 489 s on 8 vCPUs (Intel Xeon).", "rough r²SCAN relaxations of a search, in our DFT code (174 atoms): 15 s on one H200.", "r²SCAN relaxation and single point, in our DFT code (174 atoms): 17 s on one H200.", "single points in HSE06, DD-PBE0, HISS, with the search for lower states, in our DFT code (174 atoms): 40 s on one H200.", "HSE06 relaxation and single point, in our DFT code (174 atoms): 29 s on one H200.", "single points in r²SCAN, HSE06, DD-PBE0, HISS, with the search for lower states, in our DFT code (174 atoms): 172 s on one H200.", "single points in HSE06, with the search for lower states, in our DFT code (174 atoms): 41 s on one H200."]}